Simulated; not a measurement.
{"formula": "Tl2ZnBr8", "space_group": "C2/m", "property": "band gap", "method": {"name": "HSE06, without phonons or spin–orbit coupling, but for the values that name the coupling", "program": "dft", "known_error": "In our tests on 31 oxides and halides of Zn, Cd, Ga, In, Ge, Sn or Sb, HSE06's gap was nearly always narrower than the measured one, by 0.55 eV on average."}, "notes": ["HSE06's band edges were sought on its k-mesh, at points where the ground state's bands lie at or near their edges, and where its own levels pointed to a narrower gap. So a place that symmetry doesn't fix is usually taken from those bands, and is only rough.", "The change that spin–orbit coupling makes to the gap is from HSE06 made self-consistent with it.", "Coordinates of k are in the reciprocal axes of the conventional cell."], "caution": "The crystal's structure or ground state is in some doubt; see the notes after the results.", "structure": {"cell": {"a": 14.099, "b": 7.636, "c": 6.561, "beta": 90.68}, "sites": [["Zn", "2a", 0, 0, 0], ["Tl", "4i", 0.1674, 0, 0.5804], ["Br", "4i", 0.1726, 0, 0.1861], ["Br", "4i", 0.3392, 0, 0.7011], ["Br", "8j", 0.0644, 0.2427, 0.7626]], "relaxed_in": "r²SCAN+rVV10", "starting_structure": "a guess, made by putting other elements into a known structure and scaling its cell"}, "values": {"band_gap_eV": 2.27, "gap_type": "indirect, but nearly direct", "valence_top_at": "near k = (0.34, 0, 0.02)", "conduction_bottom_at": "Γ", "least_direct_gap_eV": 2.29, "least_direct_gap_at": "Γ", "band_gap_with_spin_orbit_eV": 2.19, "gap_type_with_spin_orbit": "direct, or nearly so", "least_direct_gap_with_spin_orbit_eV": 2.19}, "ground_state": {"method": "r²SCAN+rVV10", "program": "dft", "energy_above_hull_meV_per_atom": 66, "band_gap_eV": 1.52, "band_gap_with_spin_orbit_eV": 1.47, "magnetic_order": "none"}, "notes_on_the_results": {"notes": ["At their nearest, the two edges' k-points lie 0.15 Å⁻¹ apart.", "The remaining notes are on the crystal's structure and ground state.", "The crystal's relaxation moved far from the starting structure."]}, "run_times": {"this_property": ["HSE06 single point with band energies, 2 runs (11 atoms): 15 s (18 k-points, bands at 1 k-point) and 16 s (30 k-points, bands at 5 k-points) on 16 vCPUs (Intel Xeon).", "HSE06+SOC single point with band energies (11 atoms, 18 k-points, bands at 1 k-point): 1.7 min on 16 vCPUs (Intel Xeon).", "Together these used 36 vCPU-minutes."]}}